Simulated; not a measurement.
{"title": "The binding of C–H pairs in CuAl₂", "host": {"structure": "the θ phase", "space_group": "I4/mcm (140)", "sites_in_the_supercell": 96, "its_shortest_side_Å": 12.0}, "method": "Plane-wave PAW DFT in VASP 6.6.1, at 0 K and with no zero-point energy, in one periodic supercell of the ideal crystal. The learned potential PET-MAD proposed starts, and r²SCAN relaxed them. PBEsol and RPBE are single points on those structures, scaled to each one's own volume, and might themselves prefer others. All three share r²SCAN's corrections for a denser k-mesh and for elastic images. Relaxations were at a fixed lattice, at 420 eV on a 2×2×2 shifted mesh. The pairs' began shaken, and any symmetry that they nearly ended with was then made exact. The guests' values are from final single points at 500 eV, on a 4×4×4 shifted mesh, with Gaussian smearing of 0.2 eV extrapolated to none. The denser mesh is 6×6×6 shifted, with r²SCAN's density held, so VASP warns of its stress and forces, which aren't used. The ratios of the host's axes are r²SCAN's in our DFT code, another code. The potential relaxed 34 placings of the pair, and r²SCAN 4 of those: the nearest few, and the potential's lowest. So a lower form, or a bound one further apart, can have been missed. Sites are compared without the correction for images, in the limit where the host is rich in Al, and another composition can favour another site. No run with a guest had spin.", "definitions": "A binding energy is the total energy of the two lone guests' cells, less that of the pair's cell and the perfect one, so it's positive where they attract. It's corrected for each cell's elastic energy with its periodic images, by point dipoles in an anisotropic continuum, from r²SCAN's stresses and stiffness in all three methods. Each guest is on the site that r²SCAN found lowest for it alone, of those listed as tried, and may shift in a pair. Only the lowest place of each sort is given, and another, such as a second kind of void, can lie within 0.03 eV. The host lacks only the atoms that the guests replace. No further vacancy, antisite or third guest takes part, and nothing precipitates, though any of those may lie far lower. Spins are collinear, with no spin–orbit coupling. A relaxation volume is that by which the free crystal would swell, and a moment is that in the atom's own sphere. A guest's neighbours are the host's atoms up to 0.35 Å beyond its nearest. A lone guest's offset of under 0.1 Å from its site may only be left from a shaken start.", "lab_check": "Pairs in compounds haven't been checked against measurements.", "known_errors": "The cell's size is probably the largest error. Going from 108 to 256 atoms moved r²SCAN's binding energy of the closest pair by 0.004 eV (2%) for Al–Al in Cu and 0.005 (10%) for Cu–Cu in Al, but by 0.08 (48%) for Ti–O in Al, whose greatest fell by 0.06 (60%). So one of under about 0.1 eV may be the cell's, even where the methods agree. Relaxing at the coarser settings can leave 0.02 eV, which is 20% of a weak binding of 0.1 eV. In five cases, denser meshes moved r²SCAN's by up to 0.024 eV (at most 14% of a case's largest), and the other two methods', with the shared correction, by up to 0.04 (at most 42%). In two, a higher cutoff with harder datasets moved them by up to 0.008 eV (5%). Those tests moved a lone guest's relaxation volume by up to 1.3 Å³ (20%). A harder search with the same potential, from another seed, found no lower pair in 6 of 6 cases. All these tests were in Al or Cu, but for one of the self-consistent mesh in Mo. Halving the smearing moves a binding energy by 0.005 eV on average (5% of a weak one), and by up to 0.025. No second code has repeated these values.", "host's_volume_per_atom_Å³": {"r²SCAN": 14.35, "PBEsol": 14.46, "RPBE": 15.27}, "lone_guests_in_r²SCAN": {"C": {"site": "between the sites", "other_sites_tried_eV_above_it": {"off-centre in a vacancy of Al": 1.33, "off-centre in a vacancy of Cu": 1.42}, "neighbours_Å": "4 Al at 1.96", "Bader_charge": -2.62, "relaxation_volume_Å³": 7.5, "principal_elastic_dipoles_eV": [4.5, 4.5, 7.0]}, "H": {"site": "between the sites", "other_sites_tried_eV_above_it": {"off-centre in a vacancy of Al": 1.05, "off-centre in a vacancy of Cu": 0.72}, "neighbours_Å": "2 Al at 1.63", "Bader_charge": -0.9, "relaxation_volume_Å³": 6.0, "principal_elastic_dipoles_eV": [1.2, 2.6, 8.7]}}, "pairs": [{"distance_Å": 1.13, "binding_energy_eV": {"r²SCAN": -0.609, "PBEsol": -0.532, "RPBE": -0.561}, "of_which_the_corrections_eV": {"for_images": 0.014, "to_the_densest_mesh": 0.034}, "r²SCAN": {"shared_neighbours": 2, "change_in_relaxation_volume_Å³": 0.1, "host's_largest_move_Å": 0.52, "C": {"neighbours_Å": "2 Al at 1.98, 2 Al at 2.11", "Bader_charge": -2.01}, "H": {"neighbours_Å": "2 Al at 1.85", "Bader_charge": -0.2}}}, {"distance_Å": 2.95, "binding_energy_eV": {"r²SCAN": 0.152, "PBEsol": 0.123, "RPBE": 0.076}, "of_which_the_corrections_eV": {"for_images": 0.003, "to_the_densest_mesh": 0.019}, "r²SCAN": {"shared_neighbours": 0, "change_in_relaxation_volume_Å³": -1.5, "host's_largest_move_Å": 0.23, "C": {"neighbours_Å": "2 Al at 1.96, 2 Al at 1.97", "Bader_charge": -2.59}, "H": {"neighbours_Å": "2 Al at 1.70", "Bader_charge": -0.93}}}, {"distance_Å": 3.86, "binding_energy_eV": {"r²SCAN": 0.126, "PBEsol": 0.135, "RPBE": 0.049}, "of_which_the_corrections_eV": {"for_images": 0.01, "to_the_densest_mesh": 0.012}, "r²SCAN": {"shared_neighbours": 1, "change_in_relaxation_volume_Å³": -1.5, "host's_largest_move_Å": 0.46, "C": {"neighbours_Å": "1 Al at 1.95, 2 Al at 1.99, 1 Al at 2.07, 1 Al at 2.24", "Bader_charge": -2.86}, "H": {"neighbours_Å": "1 Al at 1.66, 1 Al at 1.69", "Bader_charge": -0.89}}}, {"distance_Å": 4.55, "binding_energy_eV": {"r²SCAN": 0.024, "PBEsol": 0.035, "RPBE": 0.029}, "of_which_the_corrections_eV": {"for_images": 0.026, "to_the_densest_mesh": 0.008}, "r²SCAN": {"shared_neighbours": 0, "change_in_relaxation_volume_Å³": 0.1, "host's_largest_move_Å": 0.29, "C": {"neighbours_Å": "1 Al at 1.95, 2 Al at 1.96, 1 Al at 1.97", "Bader_charge": -2.62}, "H": {"neighbours_Å": "2 Al at 1.64", "Bader_charge": -0.9}}}], "greatest_binding_energy_of_these_eV": {"r²SCAN": 0.152, "PBEsol": 0.135, "RPBE": 0.076}, "the_methods'_agreement": {"the_closest_form": "repels in r²SCAN, PBEsol and RPBE", "each_method's_lowest_form": "attracts in r²SCAN, PBEsol and RPBE", "methods_that_prefer_another_form_than_r²SCAN's_by_over_0.02_eV": "none"}, "pairing_constant": {"about": "The number of pairs over the product of the lone guests' numbers, all three counted per host atom, in a dilute solution at equilibrium. It's summed over the listed forms that bind, each by its number of orientations, and has no vibrational or magnetic entropy, so it's good only to an order of magnitude at best. It's less sure where a lone guest rattles on its site, as F does in Cu, whose 24 orientations could as well count as one. The guests may not move fast enough to reach it.", "log10_at_100_°C": {"r²SCAN": 3.1, "PBEsol": 3.0, "RPBE": 2.2}, "log10_at_400_°C": {"r²SCAN": 2.3, "PBEsol": 2.3, "RPBE": 1.8}}, "atoms_near_r²SCAN's_lowest_pair_Å": "C 0.00 0.00 0.00; H 0.00 0.00 -2.95; Al -1.11 1.11 -3.61; Al 1.11 -1.11 -3.61; Al 1.12 1.12 -1.17; Al -1.12 -1.12 -1.17; Al 1.04 -1.04 1.32; Al -1.04 1.04 1.32; Al -2.08 -2.08 -3.59; Al 2.08 2.08 -3.59; Cu -3.00 0.00 -2.35; Cu 3.00 0.00 -2.35; Cu 0.00 -3.00 -2.35; Cu 0.00 3.00 -2.35; Cu 3.06 0.00 0.06; Cu 0.00 -3.06 0.06; Cu 0.00 3.06 0.06; Cu -3.06 0.00 0.06; Al 2.11 -2.11 -1.19; Al -2.11 2.11 -1.19; Al 2.13 2.13 1.31; Al -2.13 -2.13 1.31; Al 0.96 0.96 -5.97; Al -0.96 -0.96 -5.97", "run_times": ["a reference's energy against its size, by r²SCAN in VASP, 3 runs (4 to 6 atoms): 88 to 1,612 s each on 32 vCPUs (AMD EPYC).", "a reference's energy against its size, by PBEsol in VASP (6 atoms): 805 s on 32 vCPUs (AMD EPYC).", "a reference's energy against its size, by RPBE in VASP (6 atoms): 822 s on 32 vCPUs (AMD EPYC).", "a relaxation by r²SCAN at the quick settings, in VASP, 26 runs (96 to 98 atoms): 474 to 9,982 s each on 32 vCPUs (AMD EPYC, Intel Xeon).", "the strained host, for its stiffness, by r²SCAN in VASP, 6 runs (6 atoms): 891 to 1,284 s each on 32 vCPUs (AMD EPYC).", "tests of the perfect cell for a distortion and a moment, by r²SCAN in VASP (96 atoms): 3,405 s on 32 vCPUs (Intel Xeon).", "a single point by r²SCAN at the final settings, and on a denser mesh with its density held, in VASP, 13 runs (96 to 98 atoms): 1,790 to 15,846 s each on 32 vCPUs (AMD EPYC, Intel Xeon).", "a search with the learned potential PET-MAD, 13 runs: 29 to 217 s each on 8 vCPUs (AMD EPYC, Intel Xeon).", "a single point by PBEsol at the final settings, in VASP, 7 runs (96 to 98 atoms): 470 to 2,890 s each on 32 vCPUs (AMD EPYC, Intel Xeon).", "a single point by RPBE at the final settings, in VASP, 7 runs (96 to 98 atoms): 765 to 1,561 s each on 32 vCPUs (AMD EPYC, Intel Xeon)."]}